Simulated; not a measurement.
{"formula": "CmSb3O9", "space_group": "Cmcm", "property": "Bader charges", "method": {"name": "r²SCAN, with Bader's analysis of the density", "program": "our DFT code", "known_error": "In our tests on over 100 crystals, our DFT code's and VASP's mean charges of an element differed by 0.01 e in the median, and by about 0.3 e at most, in perchlorates, where our DFT code's match a calculation with all the electrons."}, "notes": ["A Bader charge is not an oxidation state: in a salt it's usually smaller, and in an alloy it also counts how the atoms share the space.", "Our own script averages the atoms' charges, and gives any maximum of the density on a bond between two like atoms of a non-metal or metalloid to those atoms.", "The values leave out spin–orbit coupling.", "The remaining notes are on the crystal's structure and ground state.", "Nearly all the compounds of Cm from which the hull is built are copies of like elements' compounds, so a missing competing phase is likelier than usual.", "The gap in r²SCAN is typically 20 to 30% too narrow, by our tests.", "r²SCAN can choose the wrong magnetic order, or give one to a crystal that really has none."], "caution": "The crystal's structure or ground state is in some doubt; see the notes after the results.", "values": {"mean_charges_e": {"Cm": 2.29, "Sb": 3.11, "O": -1.29}, "mean_basin_volumes_Å3": {"Cm": 19.4, "Sb": 8.9, "O": 13.7}}, "structure": {"cell": {"a": 6.561, "b": 8.837, "c": 11.656}, "sites": [["Cm", "4c", 0, 0.2525, 0.25], ["Sb", "4a", 0, 0, 0], ["Sb", "8f", 0, 0.3781, 0.5925], ["O", "4c", 0, 0.5533, 0.25], ["O", "8f", 0, 0.1629, 0.6173], ["O", "8f", 0, 0.3945, 0.0745], ["O", "16h", 0.1953, 0.1135, 0.1008]], "relaxed_in": "r²SCAN", "starting_structure": "a guess, made by putting other elements into another crystal's structure, with its cell estimated from like compounds, by learned potentials and a fit to DFT's volumes"}, "ground_state": {"method": "r²SCAN", "program": "our DFT code", "energy_above_hull_meV_per_atom": 0, "magnetic_order": "antiferromagnetic", "kind_of_order_is_decided_in_this_method": false}, "notes_on_the_results": {"notes": ["The remaining notes are on the crystal's structure and ground state.", "The magnetic order is undecided, since the lowest states are too close to rank with confidence.", "The gap depends on the order: in r²SCAN and on the same k-points, another state, with a net moment of 7.0 μB per formula unit, has a gap that is 0.09 eV narrower."]}, "run_times": {"this_property": ["Our DFT code, r²SCAN single point with Bader charges (26 atoms, 144 k-points, spin-polarised): 82 s on 16 vCPUs (Intel Xeon)."]}}